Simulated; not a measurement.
{"formula": "K2PtTe3O12", "space_group": "R-3m", "property": "elastic stiffness", "method": {"name": "r²SCAN, from the stresses under strains of about 1% with the atoms relaxed, at 0 K", "program": "dft", "known_error": "In our tests of r²SCAN on semiconductors and insulators without moments, the bulk modulus was typically 6% from the measured one (167 crystals), and the shear modulus 4%, mostly too high (57)."}, "notes": ["The constants are the independent ones, in Voigt's notation, with x along a and y in the plane of a and b.", "The first three moduli are a polycrystal's, as Hill's means of Reuss's and Voigt's bounds, and they give the sound speeds and the Debye temperature. The hydrostatic bulk modulus is a single crystal's, in the limit of zero pressure. The minimum conductivity is Cahill's estimate of what vibrations alone would carry in the same solid fully disordered, at high temperature, and isn't the crystal's.", "An elastically stable crystal can still have unstable vibrations.", "The values leave out spin–orbit coupling.", "The remaining notes are on the crystal's structure and ground state.", "In our tests on compounds of Rh, Ir, Pd, Pt or Au with oxygen or a halogen, the gap in r²SCAN was typically 30 to 50% narrower than HSE06's, which may itself be too wide.", "With spin–orbit coupling a gap in r²SCAN is usually too narrow, so it needn't be nearer the real one than the gap without."], "structure": {"cell": {"a": 7.224, "c": 16.973}, "sites": [["K", "6c", 0, 0, 0.3719], ["Pt", "3a", 0, 0, 0], ["Te", "9d", 0.5, 0, 0.5], ["O", "18h", 0.1311, 0.8689, 0.1889], ["O", "18h", 0.1395, 0.8605, 0.9428]], "relaxed_in": "r²SCAN", "starting_structure": "a guess, made by putting other elements into another crystal's structure, and relaxing or resizing it with learned potentials"}, "values": {"bulk_modulus_GPa": 117, "shear_modulus_GPa": 83.4, "young_modulus_GPa": 202, "poisson_ratio": 0.21, "elastically_stable": true, "elastic_constants_GPa": {"C11": 257, "C12": 67.8, "C13": 60.5, "C33": 175, "C44": 82.3, "C14": 15.4}, "density_g_per_cm3": 5.51, "hydrostatic_bulk_modulus_GPa": 114, "bulk_modulus_bounds_GPa": [114, 119], "shear_modulus_bounds_GPa": [81.7, 85.2], "universal_anisotropy_index": 0.25, "bulk_over_shear_modulus": 1.4, "young_moduli_along_x_y_z_GPa": [222, 222, 153], "linear_compressibilities_along_x_y_z_per_TPa": [2.32, 2.32, 4.1], "longitudinal_sound_speed_km_per_s": 6.43, "transverse_sound_speed_km_per_s": 3.89, "mean_sound_speed_km_per_s": 4.3, "debye_temperature_K": 529, "minimum_lattice_thermal_conductivity_W_per_m_K": 1.3}, "ground_state": {"method": "r²SCAN", "program": "dft", "energy_above_hull_meV_per_atom": 0, "magnetic_order": "none"}, "run_times": {"this_property": ["r²SCAN relaxation in a fixed cell for the elastic constants, 5 runs (18 atoms, 4×4×4 k-mesh): from 6 s to 20 s (both of those: 4 steps) on 16 vCPUs, summing to 57 s."]}}